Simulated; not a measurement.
{"title": "Diffusion of Re through CoSi₂, as an interstitial", "series": ["Guests in CoSi₂, between the sites", "Re in silicides, between the sites"], "method": "Plane-wave PAW DFT in our DFT code, in a neutral periodic cell of the ideal crystal, of fixed size, at 0 K, with no zero-point energy or spin–orbit coupling. The learned potential PET-OMat-S 1.0 proposed starting structures, and gives none of the values. r²SCAN relaxed them with quicker settings: a 2×2×2 k-mesh, a smearing of 0.2 eV, coarser grids, larger cores for a host's late metals, and plane waves that fade out around 390 eV. r²SCAN's energies are single points at those structures, on a 5×5×5 mesh (interpolated from a coarser one) with that cutoff at 510 eV and a search for lower electronic and magnetic states, and are extrapolated from a smearing of 0.1 eV to none. PBEsol, RPBE and optB86b-vdW gave single points on the coarse mesh, with spin only where r²SCAN has moments and with those structures stretched to each one's own lattice, and take r²SCAN's correction for the mesh.", "search": "The potential found 15 forms and tried 70 paths between them. r²SCAN then made 18 relaxations, screened the saddles that could matter by single points, and made 2 climbing-image elastic bands, from bent starts. No saddle's vibrations were calculated. The search lets the guest push out a host atom that stays near, but adds no other defect to the ideal crystal. This is diffusion through the perfect lattice, while in a real film grain boundaries are often much faster.", "definitions": "The migration barrier is the highest saddle of the lowest path found on which the guest can travel without end, over the defect's lowest form. The highest saddle over the guest's own element is the solution energy plus the barrier. The guest comes from hexagonal close-packed Re. A relaxation volume is by how much the defect would swell a free crystal, and directions are on the conventional cell's three axes.", "known_errors": "Interstitials' barriers in compounds haven't been checked against measurements. In tests, a final mesh 1.6 times as dense moved 9 barriers by 0.01 eV on average (0.4% of their size, and 0.03 eV at most), and 21 vacancies' formation energies by 0.03 eV on average (1.4% of their size, and 0.13 eV at most). Cells of twice the size moved 14 barriers by 0.09 eV on average (3.0% of their size, and 0.39 eV at most), and 12 vacancies' formation energies by 0.07 eV on average (2.3% of their size, and 0.29 eV at most). VASP in our DFT code's place moved 7 barriers by 0.01 eV on average (0.3% of their size, and 0.02 eV at most), and 4 vacancies' formation energies by 0.01 eV on average (0.3% of their size, and 0.02 eV at most). The search can miss a lower path or form. Of 53 routes that a test searched again, twice as hard and with other potentials, 4 ended with a saddle or a resting form over 0.1 eV lower, and 2 with one that much higher, by up to 23% of the barrier. ", "host": {"name": "CoSi₂", "structure": "fluorite", "space_group": "Fm-3m (225)", "r²SCAN lattice constants, Å": [5.316, 5.316, 5.316], "r²SCAN bulk modulus, GPa": 197, "supercell": "192 sites, at least 15.04 Å from their images", "formation energy, eV per atom": {"r²SCAN": -0.41, "PBEsol": -0.58, "RPBE": -0.41, "optB86b-vdW": -0.45}, "r²SCAN mean Bader charges, e": {"Co": -1.16, "Si": 0.58}, "r²SCAN chemical potentials, in eV from the pure elements'": {"Co-rich": {"Co": 0.0, "Si": -0.62}, "Si-rich": {"Co": -1.23, "Si": 0.0}}}, "values": {"migration barrier, eV": {"r²SCAN": 2.99, "PBEsol": 2.99, "RPBE": 2.79, "optB86b-vdW": 2.87}, "solution energy, eV": {"r²SCAN": 0.52, "PBEsol": 0.44, "RPBE": 0.52, "optB86b-vdW": 0.63}, "highest saddle over the guest's own element, eV": {"r²SCAN": 3.52, "PBEsol": 3.42, "RPBE": 3.31, "optB86b-vdW": 3.51}, "directions": "That barrier is for travel in all three dimensions.", "agreement": "r²SCAN, PBEsol, RPBE and optB86b-vdW put the migration barrier from 2.79 to 2.99 eV, a spread of 7% of r²SCAN's value."}, "rates": {"about": "Each is log₁₀ of a rate in s⁻¹, as ν exp(−E/kT) with that functional's energy. ν is 2.7 THz, the frequency in a sine-shaped well of the limiting hop's r²SCAN height, length and mass. That leaves out the entropy and the number of equivalent hops, which can add two or more decades, and an error of 0.1 eV is 0.75 decades at 400 °C.", "one interstitial's passages over the highest saddle": {"100 °C": {"r²SCAN": -28.0, "PBEsol": -27.9, "RPBE": -25.3, "optB86b-vdW": -26.4}, "400 °C": {"r²SCAN": -10.0, "PBEsol": -9.9, "RPBE": -8.5, "optB86b-vdW": -9.1}, "800 °C": {"r²SCAN": -1.6, "PBEsol": -1.6, "RPBE": -0.7, "optB86b-vdW": -1.1}}}, "the lowest form, in r²SCAN": {"form": "The guest lies off the sites, 2.3 Å from the nearest.", "guest's nearest atoms' distances, Å": {"Si": [2.46, 2.46, 2.46, 2.46, 2.46, 2.46, 2.46, 2.46], "Co": [2.65, 2.65, 2.65, 2.65, 2.65, 2.65]}, "guest's Bader charge, e": -0.68, "guest's Bader volume, Å³": 14.8, "guest's moment, μB": 0.0, "relaxation volume, Å³": 11.5, "atoms around the guest (x y z from it, Å)": "Si -1.42 -1.42 -1.42; Si 1.42 1.42 1.42; Si 1.42 -1.42 -1.42; Si -1.42 -1.42 1.42; Si 1.42 -1.42 1.42; Si -1.42 1.42 -1.42; Si -1.42 1.42 1.42; Si 1.42 1.42 -1.42; Co 0.00 -2.65 0.00; Co 0.00 0.00 -2.65; Co 0.00 0.00 2.65; Co -2.65 0.00 0.00; Co 2.65 0.00 0.00; Co 0.00 2.65 0.00"}, "the highest saddle, in r²SCAN": {"on a hop in which": "the guest moves 2.55 Å", "guest's nearest atoms' distances, Å": {"Si": [2.31, 2.31, 2.32, 2.32], "Co": [2.8, 2.81, 2.84, 2.84, 2.94]}, "guest's Bader charge, e": -0.99, "guest's Bader volume, Å³": 19.6, "guest's moment, μB": 0.03, "relaxation volume, Å³": 14.8, "atoms around the guest (x y z from it, Å)": "Si -0.19 -1.63 1.63; Si -0.19 1.63 1.63; Si -0.10 -1.69 -1.59; Si -0.10 1.69 -1.59; Co 1.03 0.00 -2.60; Co 1.06 0.00 2.60; Co 1.08 -2.62 0.03; Co 1.08 2.63 0.03; Co -1.54 0.00 -2.51; Si 2.46 -1.30 1.32; Si 2.46 1.31 1.32; Si 2.47 -1.32 -1.30; Si 2.47 1.33 -1.30; Si -2.76 -1.33 1.35; Si -2.76 1.34 1.36"}, "path": {"about": "Energies here are r²SCAN's with the quicker settings, over form A, which is the lowest with the final ones. These hops can be repeated without end, and each round advances the guest by 3.26 Å along [2 -1 -1] on average.", "forms": {"A": {"energy, eV": 0.0, "form": "The guest lies off the sites, 2.3 Å from the nearest."}, "B": {"energy, eV": 1.25, "form": "The guest lies off the sites, 2.21 Å from the nearest. Empty or shared site: Co (2.5 Å from the guest). An atom of Co (3.7 Å from the guest) lies off the sites, 2.37 Å from an atom of Si."}, "C": {"energy, eV": 1.11, "form": "The guest is on a site of Co, 0.1 Å from its centre. An atom of Co (2.6 Å from the guest) lies off the sites, 2.37 Å from an atom of Si."}}, "hops": [{"from": "A", "to": "B", "in which": "an atom of Co moves 2.66 Å", "top, eV": 2.08}, {"from": "B", "to": "C", "in which": "the guest moves 2.55 Å", "top, eV": 2.95}, {"from": "C", "to": "B", "in which": "the guest moves 2.55 Å", "top, eV": 2.95}, {"from": "B", "to": "A", "in which": "an atom of Co moves 2.66 Å", "top, eV": 2.08}]}, "run_times": ["r²SCAN relaxation of the perfect supercell, in our DFT code (192 atoms): 121 s on 16 vCPUs (AMD EPYC).", "r²SCAN single points at the full cutoff, on the fine mesh with a search for lower electronic states, and on the coarse mesh, in our DFT code (192 atoms): 898 s on 32 vCPUs (AMD EPYC).", "single points in PBEsol, RPBE, optB86b-vdW, in our DFT code (192 atoms): 211 s on 8 vCPUs (AMD EPYC).", "relaxations of a reference crystal or molecule in each functional, in our DFT code, 8 runs (2 to 8 atoms): 6 to 29 s each on 8 vCPUs (AMD EPYC).", "a search for forms and paths with the learned potential PET-OMat-S 1.0, which only proposes structures, 2 runs (193 atoms): 1,500 to 1,744 s each on 8 vCPUs (AMD EPYC).", "a stretch of the search for the lowest path, which is many r²SCAN relaxations and elastic bands, in our DFT code (193 atoms): 393 s on one H100.", "r²SCAN single points at the full cutoff, on the fine mesh with a search for lower electronic states, and on the coarse mesh, in our DFT code, 2 runs (193 atoms): 50 to 97 s each on one H100.", "single points in PBEsol, RPBE, optB86b-vdW, in our DFT code (193 atoms): 53 s on one H100."]}